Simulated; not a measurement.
{"formula": "GdY7O12", "space_group": "I2_12_12_1", "property": "pair of antisites", "of": {"defect": "Gd and Y on each other's sites", "charge": 0}, "method": {"name": "r²SCAN supercell, relaxed in a fixed cell", "program": "dft", "known_error": "It wasn't checked against measurement; in our tests larger cells changed it by up to 0.52 eV, and may change it by more where the two atoms aren't neighbours or leave their sites."}, "notes": ["Two nearby atoms of unlike elements, from among Gd and Y, were exchanged in a ferromagnetic supercell of 80 atoms that repeats every 10.6 Å, and all atoms were relaxed in the fixed cell.", "Only the neutral defect was calculated, though in a crystal with a gap a charged one may cost less.", "An element's sites are numbered in the order in which the structure lists them.", "The remaining notes are on the crystal's structure and ground state.", "The gap in r²SCAN is typically 20 to 30% too narrow, by our tests.", "r²SCAN can choose the wrong magnetic order, or give one to a crystal that really has none."], "caution": "The crystal's structure or ground state is in some doubt; see the notes after the results.", "structure": {"cell": {"a": 10.63, "b": 10.633, "c": 10.639}, "sites": [["Gd", "4c", 0, 0.25, 0.2181], ["Y", "4a", 0.2832, 0, 0.25], ["Y", "4a", 0.7816, 0, 0.25], ["Y", "4b", 0.25, 0.2167, 0], ["Y", "4b", 0.25, 0.7176, 0], ["Y", "4c", 0, 0.25, 0.7174], ["Y", "8d", 0.0007, 0.4998, 0.9988], ["O", "8d", 0.0982, 0.1408, 0.8698], ["O", "8d", 0.0996, 0.3608, 0.3718], ["O", "8d", 0.1297, 0.4012, 0.6414], ["O", "8d", 0.1307, 0.0963, 0.139], ["O", "8d", 0.1404, 0.13, 0.5985], ["O", "8d", 0.1423, 0.3706, 0.0979]], "relaxed_in": "r²SCAN", "starting_structure": "a guess, made by putting other elements into another crystal's structure, and relaxing or resizing it with learned potentials"}, "values": {"energy_to_exchange_two_nearby_atoms_eV": 0.0}, "ground_state": {"method": "r²SCAN", "program": "dft", "energy_above_hull_meV_per_atom": 1, "magnetic_order": "ferromagnetic", "kind_of_order_is_decided_in_this_method": false}, "notes_on_the_results": {"notes": ["The cheapest pair is Gd–Y1 (4.03 Å), whose exchange takes 0.00 eV.", "The mean distance to the atoms that were nearest to each site goes from 2.31 to 2.29 Å with Y on Gd's site (6 O) and from 2.29 to 2.31 Å with Gd on Y1's site (6 O).", "The exchanged atoms' moments: Gd +6.8 μB, against +6.8 on its own site. Each is counted in a sphere whose size follows the atom's shortest bond, so part of a change can come from that. The crystal's gap in r²SCAN is 4.41 eV, and the swap leaves no level deep in it, and no free electrons or holes.", "A learned potential (PET-OMat) gave DFT its first guesses, and found no other low minimum by pushing the atoms around this pair, leaving aside any in which it goes back. Also relaxed: Gd–Y4 (4.02 Å), at the same energy; Gd–Y3 (3.55 Å), at the same energy; Gd–Y2 (3.55 Å), at the same energy; Gd–Y5 (5.31 Å), 0.01 eV higher; another Gd–Y5 (5.31 Å), 0.01 eV higher; Gd–Y5 (5.36 Å), 0.01 eV higher; Gd–Y6 (4.02 Å), 0.03 eV higher; Gd–Y6 (3.54 Å), 0.03 eV higher.", "The remaining notes are on the crystal's structure and ground state.", "The magnetic order is undecided, since the lowest states are too close to rank with confidence.", "The gap depends on the order: in r²SCAN and on the same k-points, another state, with opposed spins and no net moment, has a gap that is 0.08 eV wider."]}, "run_times": {"this_property": ["The learned potential PET-OMat, relaxations of a supercell with an antisite pair (80 atoms, 9 defect positions): 37 s on 16 vCPUs (AMD EPYC).", "r²SCAN relaxation in a fixed cell, 9 runs (80 atoms, 4 k-points, spin-polarised): from 30 s to 52 s (both of those: 4 steps) on 16 vCPUs (AMD EPYC), summing to 5.9 min.", "r²SCAN single point, 17 runs (spin-polarised): from 23 s (80 atoms, 4 k-points) to 3.7 min (80 atoms, 3×3×3 k-mesh) on 16 vCPUs (AMD EPYC), summing to 24 min.", "r²SCAN single point (40 atoms, 2×2×2 k-mesh, spin-polarised): 32 s on 4 vCPUs (AMD EPYC).", "Together these used 8.3 vCPU-hours.", "Its runs, timed or not, include those on the perfect crystal."]}}